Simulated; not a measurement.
{"material": "I4/mcm Mo₅Si₃(110) on I23 Bi₁₂GeO₂₀(100)", "family": "metals on semiconductors and insulators", "design": {"substrate": "Bi12GeO20", "film": "Mo5Si3", "fit": 1}, "method": "One abrupt interface between two stoichiometric slabs in vacuum, at 0 K, with the film strained to the substrate. Indices are on the axes of each space group's standard setting. Each crystal was relaxed beforehand in r²SCAN+rVV10 in VASP. The learned potential PET-MAD ranked its faces and endings, and with D3 chose the arrangement, and but for magnetic metals and some other magnets set the film's thinning and inner displacements and each slab's far face, which DFT holds as they are. r²SCAN+rVV10 in our DFT code (PAW, 480 eV, dipole correction) relaxed up to 6 Å on each side of the interface, and the same atoms of each slab alone, for up to three pairs of endings. The values are those of the pair with the highest work of separation less the cost of its two cuts, which is the potential's less what the bare slabs gain in DFT. Band edges are those of the unstrained bulk crystals in HSE06, plus any spin–orbit shift, lined up by the atoms' potentials in each slab's middle, and followed to the interface along any field there. The spin–orbit shifts of Bi₁₂GeO₂₀ are HSE06's own, on that build. They're how far the whole zone's edges move, against the mean potential, when the coupling is turned on.", "check_against_measurements": {"summary": "The barriers were compared with published measurements on 249 pairs, whatever face was measured and with a pair's two barriers related by its measured gap, and were 0.45 eV off for electrons and 0.53 for holes (root mean square), with the largest misses on wide gaps. Their differences between two substrates under one metal beat predicting none, though for electrons only narrowly without the gaps of over 5 eV, but those between two metals on one substrate didn't: they were 0.44 eV off against 0.38, though 70% of those measured at 0.2 eV or more had the right sign. The works were compared with those of 62 pairs, mostly from liquid drops on ceramics or glass and then raised by 28% (the median by which the solid metals' calculated surface energies exceed their liquids' measured surface tensions), and were 0.76 J/m² too high on average, most of all on nitrides, SiC and diamond, and their differences were worse than predicting none (1.04 against 0.54 J/m²). The dipole is unchecked. Where two metals' barriers were calculated to differ by 0.65 eV or more, the measured difference was typically a third of that, so a ranking of metals is the calculation's, and may not hold in real contacts. The 25 electron barriers that were calculated at 0.6 eV or less, with 1.5 eV or more for holes, were 0.5 eV too low on average. About a fifth of the library was added after this comparison: most of its magnets, ordered alloys and semimetals, every crystal of over 24 atoms, and those with Pr, Nd or a noble gas. Eleven electron barriers with those metals, seven of them Cr's, were then 0.77 eV off, or 0.43 without Cr on BN, which was 2.2 eV too low. Three more were stopped unfinished.", "properties": {"electron barrier": {"bar": "missed, with an error in a change of substrate of 0.63 eV, against a bar of 0.40 and 1.31 for predicting no change", "least_change_taken_as_resolved": "0.65 eV"}, "hole barrier": {"bar": "missed, with an error in a change of substrate of 0.80 eV, against a bar of 0.40 and 1.71 for predicting no change", "least_change_taken_as_resolved": "0.8 eV"}}, "failed": {"a barrier's change between two metals on one substrate": "an error of 0.44 eV, against a bar of 0.40 and 0.38 for predicting no change", "work of separation": "an error in a change of 1.04 J/m², against a bar of 0.45 and 0.54 for predicting no change"}}, "known_limit": "Against measurements of liquid metals on crystals with a gap, this method's works of separation did worse than predicting no change. They are those of ideal, clean faces, and can be many times the measured ones, above all on diamond, SiC and nitrides.", "warnings": ["Only those faces of Bi₁₂GeO₂₀ that have small cells were tried, so it may have one of lower energy.", "Nothing tests how far the two crystals would react in time, or whether this interface could be grown. Other faces, endings or oxygen contents can give very different values."], "caution": "Some of these results are doubtful; see the notes after them.", "substrate": {"formula": "Bi12GeO20", "space_group": "I23", "lattice_lengths_A": [10.113, 10.113, 10.113], "face": "(100)", "cells_in_the_ending": 1, "outer_planes_before_relaxing": "O₂, Bi₂GeO₄ at 1.0 Å, Bi₂ at 1.2 Å, O₂ at 2.0 Å", "on_the_relaxed_bare_face": "each element's outermost atom lies at a depth of 0.0 Å for O, 0.8 Å for Bi and 0.8 Å for Ge", "hse06_gap_eV": 3.22, "r2scan_rvv10_gap_without_spin_orbit_coupling_eV": 2.82, "spin_orbit_coupling_included": true, "bare_ionisation_energy_eV": 6.68, "bare_electron_affinity_eV": 3.46}, "film": {"formula": "Mo5Si3", "space_group": "I4/mcm", "lattice_lengths_A": [9.634, 9.634, 4.892], "face": "(110)", "cells_in_the_ending": 1, "outer_planes_before_relaxing": "Mo₂Si, Mo₂ at 1.0 Å, Mo₂Si₂ at 2.4 Å", "on_the_relaxed_bare_face": "each element's outermost atom lies at a depth of 0.0 Å for Si and 0.3 Å for Mo", "note": "The lattice lengths are the unstrained crystal's, and the bare levels the strained film's.", "bare_work_function_eV": 4.57}, "fit": "3 cells of Mo₅Si₃(110) on 1 of Bi₁₂GeO₂₀(100), with [1-1-3] along [001], in 102.3 Å² and 228 atoms; the film is strained by +5.0% and −2.5% in the plane and −1.0% along its normal", "values": {"electron_barrier_eV": 0.75, "hole_barrier_eV": 2.47, "work_of_separation_J_per_m2": 1.95, "shortest_distance_across_A": 1.7, "interface_dipole_eV": 0.36}, "standard_errors": {"work_of_separation_J_per_m2": 0.04, "electron_barrier_eV": 0.07, "hole_barrier_eV": 0.07, "interface_dipole_eV": 0.56, "shortest_distance_across_A": 0.03}, "definitions": {"electron_barrier_eV": "The substrate's conduction edge less the Fermi level.", "hole_barrier_eV": "The Fermi level less the substrate's valence edge.", "work_of_separation_J_per_m2": "The energy to part the interface into two relaxed slabs, with the film still strained.", "shortest_distance_across_A": "The shortest distance between an atom of the substrate and one of the film.", "interface_dipole_eV": "How far joining raises the film's levels against the substrate's, from where a common vacuum level puts them.", "standard_errors": "Rough allowances for tied endings, a field in a slab, charge in r²SCAN's bands or a semimetal's gap on the k-mesh. They aren't statistical, and leave out the method's own error."}, "search": ["the learned potential PET-MAD, with D3's dispersion, relaxed 120 placings of 6 pairs of endings, and has a work of separation of 1.91 J/m² for this one", "Bi₁₂GeO₂₀ ends, before relaxing and in one cell of its face, in O₂, Bi₂GeO₄ at 1.0 Å, Bi₂ at 1.2 Å, O₂ at 2.0 Å", "Mo₅Si₃ ends, before relaxing and in one cell of its face, in Mo₂Si, Mo₂ at 1.0 Å, Mo₂Si₂ at 2.4 Å"], "other_endings": ["in the same DFT with Bi₁₂GeO₂₀ ending in O₂, Bi₄O₂ at 0.5 Å, O₄ at 1.2 Å, Bi₄O₂ at 1.8 Å, which ranks 0.00 J/m² behind: electron barrier 0.65 eV, hole barrier 2.56 eV, dipole +1.49 eV and work of separation 1.95 J/m², with a bare ionisation energy of 5.65 eV for Bi₁₂GeO₂₀ and Si–O nearest across (its joined cell's furthest atom, of O, moved 2.07 Å; less sure, for a rearranged joined cell, a rearranged bare slab and the start of a reaction or of mixing)", "in the same DFT with Mo₅Si₃ ending in Si, Mo₂Si at 1.0 Å, Mo₂ at 2.0 Å (the cut goes through a plane of Si₂, and leaves it partly filled, with Si), which ranks 0.03 J/m² behind: electron barrier 0.61 eV, hole barrier 2.60 eV, dipole +0.77 eV and work of separation 2.04 J/m², with a bare work function of 4.85 eV for Mo₅Si₃ and Si–O nearest across (its joined cell's furthest atom, of O, moved 2.08 Å; less sure, for a rearranged joined cell and the start of a reaction or of mixing)", "another pair of endings ties with the first, in this ranking or in the potential's alone, so its values could have come first"], "bonding": "shortest distance across 1.70 Å (Si–O, the film's atom first); contacts within 1.17 times their covalent radii and 0.7 Å of both atoms' shortest: Si–O 2.0 per nm² at 1.70–1.71 Å, Mo–O 5.9 per nm² at 1.75–2.29 Å, Mo–Bi 5.9 per nm² at 2.80–3.04 Å", "structure": {"cell_A": [[10.113, 0.0, 0.0], [0.0, 10.113, 0.0], [0.0, 0.0, 48.0]], "symbols": "O O Bi Bi Bi Bi O O O O O O O O Bi Bi Bi Bi O O O O Bi Bi O O Ge O O Bi Bi O O O O Bi Bi Bi Bi O O O O O O O O Bi Bi Bi Bi O O O O Bi Bi O O Ge O O Bi Bi O O O O Bi Bi Bi Bi O O O O O O O O Bi Bi Bi Bi O O O O Bi Bi O O Ge O O Bi Bi O O O O Bi Bi Bi Bi O O O O O O O O Bi Bi Bi Bi O O O O Bi Bi O O Ge O O Bi Bi O O Si Si Mo Mo Si Mo Mo Mo Mo Si Si Mo Mo Si Mo Mo Si Si Mo Mo Si Mo Mo Mo Mo Si Si Mo Mo Si Mo Mo Si Si Mo Mo Si Mo Mo Mo Mo Si Si Mo Mo Si Mo Mo Si Si Mo Mo Si Mo Mo Mo Mo Si Si Mo Mo Si Mo Mo Si Si Mo Mo Si Mo Mo Mo Mo Si Si Mo Mo Si Mo Mo Si Si Mo Mo Si Mo Mo Mo Mo Si Si Mo Mo Si Mo Mo", "substrate_atoms": 132, "positions_from_the_learned_potential_A": [[3.46, 5.05, 7.15], [6.66, 5.07, 7.15], [3.26, 9.84, 7.65], [6.85, 0.26, 7.65], [5.0, 3.39, 7.6], [5.12, 6.71, 7.6], [2.2, 8.01, 7.97], [7.9, 2.1, 7.97], [9.89, 6.39, 8.1], [0.22, 3.73, 8.1], [4.97, 8.84, 8.3], [5.14, 1.27, 8.29], [6.97, 7.02, 8.85], [3.15, 3.09, 8.85], [9.82, 1.91, 8.91], [0.29, 8.21, 8.92], [8.16, 5.16, 8.66], [1.96, 4.95, 8.65], [7.63, 9.94, 9.52], [2.48, 0.17, 9.52], [4.24, 6.19, 9.61], [5.87, 3.92, 9.61], [3.27, 1.91, 10.65], [6.84, 8.2, 10.65], [1.32, 7.56, 10.69], [8.79, 2.55, 10.69], [5.06, 5.06, 10.71], [8.78, 7.54, 10.94], [1.33, 2.57, 10.94], [6.85, 1.76, 10.95], [3.26, 8.35, 10.95], [3.98, 4.14, 11.74], [6.13, 5.97, 11.74], [7.65, 0.16, 12.18], [2.47, 9.96, 12.17], [8.29, 4.9, 12.56], [1.82, 5.21, 12.56], [9.96, 8.34, 12.61], [0.15, 1.77, 12.61], [7.04, 3.08, 12.77], [3.08, 7.04, 12.77], [4.93, 1.35, 13.29], [5.18, 8.76, 13.29], [9.99, 3.71, 13.34], [0.12, 6.4, 13.34], [1.98, 1.98, 13.86], [8.13, 8.13, 13.86], [4.9, 6.83, 14.02], [5.21, 3.29, 14.02], [3.23, 0.15, 14.07], [6.88, 9.96, 14.07], [2.56, 4.93, 14.5], [7.56, 5.18, 14.5], [9.09, 1.02, 14.82], [1.02, 9.09, 14.82], [8.34, 6.88, 15.69], [1.77, 3.23, 15.69], [6.4, 2.5, 15.72], [3.71, 7.61, 15.72], [0.0, 0.0, 15.84], [3.71, 2.5, 15.97], [6.4, 7.61, 15.97], [1.77, 6.88, 16.0], [8.34, 3.23, 16.0], [9.09, 9.09, 16.87], [1.02, 1.02, 16.87], [2.56, 5.18, 17.19], [7.56, 4.93, 17.19], [3.23, 9.96, 17.62], [6.88, 0.15, 17.62], [4.9, 3.29, 17.67], [5.21, 6.83, 17.67], [1.98, 8.13, 17.82], [8.13, 1.98, 17.82], [9.99, 6.4, 18.34], [0.12, 3.71, 18.34], [4.93, 8.76, 18.4], [5.18, 1.35, 18.4], [7.04, 7.04, 18.92], [3.08, 3.08, 18.92], [9.96, 1.77, 19.08], [0.15, 8.34, 19.08], [8.29, 5.21, 19.13], [1.82, 4.9, 19.13], [7.61, 9.99, 19.55], [2.5, 0.12, 19.55], [4.03, 6.08, 19.88], [6.08, 4.03, 19.88], [3.29, 1.82, 20.75], [6.83, 8.29, 20.75], [1.35, 7.56, 20.78], [8.76, 2.56, 20.78], [5.06, 5.06, 20.9], [8.76, 7.56, 21.02], [1.35, 2.56, 21.02], [6.83, 1.82, 21.05], [3.29, 8.29, 21.05], [4.0, 4.05, 21.89], [5.98, 6.08, 22.03], [7.56, 0.16, 22.32], [2.57, 9.92, 22.32], [8.36, 4.76, 22.62], [1.94, 5.12, 22.65], [10.02, 8.31, 22.69], [0.14, 1.69, 22.68], [6.98, 3.09, 22.84], [3.17, 6.93, 22.87], [4.92, 1.29, 23.5], [5.21, 8.67, 23.54], [10.02, 3.62, 23.48], [0.1, 6.35, 23.45], [1.93, 1.81, 24.04], [8.26, 8.16, 24.11], [4.98, 6.69, 24.0], [5.38, 3.16, 24.33], [3.3, 0.0, 24.28], [6.95, 10.06, 24.33], [2.78, 4.68, 24.5], [7.5, 5.29, 24.48], [9.13, 0.94, 24.67], [1.06, 8.97, 24.8], [8.82, 6.62, 25.45], [1.74, 3.22, 25.65], [6.62, 2.08, 25.6], [4.5, 7.7, 26.59], [0.08, 10.1, 25.64], [3.66, 2.23, 26.37], [7.24, 7.07, 27.05], [1.5, 6.53, 27.07], [7.86, 3.12, 27.06], [9.18, 9.35, 26.9], [1.08, 1.03, 26.69], [7.77, 2.98, 40.85], [9.46, 4.67, 40.85], [8.75, 7.06, 39.84], [6.79, 9.03, 39.83], [6.09, 6.36, 39.86], [4.35, 8.09, 38.87], [7.83, 4.62, 38.87], [6.93, 7.19, 37.49], [8.62, 8.88, 37.49], [9.47, 6.34, 37.51], [6.07, 9.74, 37.5], [7.86, 4.57, 36.18], [4.31, 8.13, 36.18], [6.09, 6.35, 35.23], [6.76, 9.05, 35.13], [8.78, 7.03, 35.14], [9.46, 4.67, 34.14], [7.77, 2.99, 34.14], [7.1, 5.33, 33.14], [5.08, 7.38, 33.17], [7.76, 8.03, 33.08], [5.99, 9.81, 32.07], [9.53, 6.26, 32.11], [8.62, 8.87, 30.81], [6.94, 7.19, 30.78], [7.8, 4.61, 30.74], [4.43, 8.05, 30.76], [9.53, 6.32, 29.44], [6.07, 9.73, 29.47], [7.68, 7.99, 28.43], [4.91, 7.38, 28.26], [6.92, 5.46, 28.54], [4.4, 9.73, 40.85], [6.09, 1.3, 40.85], [5.38, 3.69, 39.84], [3.42, 5.66, 39.83], [2.72, 2.98, 39.86], [0.98, 4.72, 38.87], [4.46, 1.24, 38.87], [3.56, 3.82, 37.49], [5.24, 5.51, 37.49], [6.1, 2.97, 37.51], [2.7, 6.37, 37.5], [4.49, 1.2, 36.18], [0.94, 4.76, 36.18], [2.72, 2.98, 35.23], [3.39, 5.68, 35.13], [5.41, 3.66, 35.14], [6.09, 1.3, 34.14], [4.4, 9.73, 34.14], [3.74, 1.96, 33.14], [1.7, 3.99, 33.17], [4.4, 4.66, 33.09], [2.65, 6.44, 32.16], [6.16, 2.88, 32.09], [5.26, 5.49, 30.83], [3.55, 3.83, 30.83], [4.41, 1.3, 30.67], [0.99, 4.7, 30.83], [6.1, 2.91, 29.41], [2.69, 6.47, 29.55], [4.38, 4.73, 28.49], [1.74, 4.0, 28.6], [3.68, 2.19, 28.25], [1.03, 6.36, 40.85], [2.72, 8.04, 40.85], [2.01, 0.32, 39.84], [0.05, 2.29, 39.83], [9.46, 9.73, 39.86], [7.72, 1.35, 38.87], [1.08, 7.99, 38.87], [0.18, 0.45, 37.49], [1.87, 2.14, 37.49], [2.73, 9.71, 37.51], [9.44, 3.0, 37.5], [1.12, 7.94, 36.18], [7.68, 1.39, 36.18], [9.46, 9.72, 35.23], [0.02, 2.31, 35.13], [2.04, 0.29, 35.14], [2.72, 8.04, 34.14], [1.03, 6.36, 34.14], [0.36, 8.73, 33.16], [8.44, 0.62, 33.15], [1.02, 1.28, 33.07], [9.37, 3.06, 32.09], [2.83, 9.65, 32.06], [1.88, 2.13, 30.81], [0.2, 0.45, 30.75], [1.06, 8.01, 30.84], [7.74, 1.32, 30.79], [2.78, 9.66, 29.49], [9.46, 2.95, 29.48], [1.13, 1.31, 28.39], [8.45, 0.49, 28.51], [0.23, 8.67, 28.56]], "relaxed_positions_A": [[3.46, 5.05, 7.15], [6.66, 5.07, 7.15], [3.26, 9.84, 7.65], [6.85, 0.26, 7.65], [5.0, 3.39, 7.6], [5.12, 6.71, 7.6], [2.2, 8.01, 7.97], [7.9, 2.1, 7.97], [9.89, 6.39, 8.1], [0.22, 3.73, 8.1], [4.97, 8.84, 8.3], [5.14, 1.27, 8.29], [6.97, 7.02, 8.85], [3.15, 3.09, 8.85], [9.82, 1.91, 8.91], [0.29, 8.21, 8.92], [8.16, 5.16, 8.66], [1.96, 4.95, 8.65], [7.63, 9.94, 9.52], [2.48, 0.17, 9.52], [4.24, 6.19, 9.61], [5.87, 3.92, 9.61], [3.27, 1.91, 10.65], [6.84, 8.2, 10.65], [1.32, 7.56, 10.69], [8.79, 2.55, 10.69], [5.06, 5.06, 10.71], [8.78, 7.54, 10.94], [1.33, 2.57, 10.94], [6.85, 1.76, 10.95], [3.26, 8.35, 10.95], [3.98, 4.14, 11.74], [6.13, 5.97, 11.74], [7.65, 0.16, 12.18], [2.47, 9.96, 12.17], [8.29, 4.9, 12.56], [1.82, 5.21, 12.56], [9.96, 8.34, 12.61], [0.15, 1.77, 12.61], [7.04, 3.08, 12.77], [3.08, 7.04, 12.77], [4.93, 1.35, 13.29], [5.18, 8.76, 13.29], [9.99, 3.71, 13.34], [0.12, 6.4, 13.34], [1.98, 1.98, 13.86], [8.13, 8.13, 13.86], [4.9, 6.83, 14.02], [5.21, 3.29, 14.02], [3.23, 0.15, 14.07], [6.88, 9.96, 14.07], [2.56, 4.93, 14.5], [7.56, 5.18, 14.5], [9.09, 1.02, 14.82], [1.02, 9.09, 14.82], [8.34, 6.88, 15.69], [1.77, 3.23, 15.69], [6.4, 2.5, 15.72], [3.71, 7.61, 15.72], [0.0, 0.0, 15.84], [3.71, 2.5, 15.97], [6.4, 7.61, 15.97], [1.77, 6.88, 16.0], [8.34, 3.23, 16.0], [9.09, 9.09, 16.87], [1.02, 1.02, 16.87], [2.56, 5.18, 17.19], [7.56, 4.93, 17.19], [3.23, 9.96, 17.62], [6.88, 0.15, 17.62], [4.9, 3.29, 17.67], [5.21, 6.83, 17.67], [1.98, 8.13, 17.82], [8.13, 1.98, 17.82], [9.99, 6.4, 18.34], [0.12, 3.71, 18.34], [4.93, 8.76, 18.4], [5.18, 1.35, 18.4], [7.04, 7.04, 18.92], [3.08, 3.08, 18.92], [9.96, 1.77, 19.08], [0.15, 8.34, 19.08], [8.29, 5.21, 19.13], [1.82, 4.9, 19.13], [7.61, 9.99, 19.55], [2.5, 0.12, 19.55], [4.03, 6.08, 19.88], [6.08, 4.03, 19.88], [3.29, 1.82, 20.75], [6.83, 8.29, 20.75], [1.35, 7.56, 20.78], [8.76, 2.56, 20.78], [5.06, 5.06, 20.9], [8.76, 7.56, 21.02], [1.35, 2.56, 21.02], [6.83, 1.82, 21.05], [3.29, 8.29, 21.05], [4.01, 4.07, 21.92], [6.0, 6.13, 21.97], [7.6, 0.21, 22.35], [2.62, 9.98, 22.27], [8.33, 4.81, 22.54], [1.95, 5.09, 22.69], [10.03, 8.34, 22.68], [0.18, 1.69, 22.71], [6.87, 3.23, 22.73], [3.17, 6.94, 22.86], [4.98, 1.32, 23.48], [5.26, 8.69, 23.49], [9.96, 3.65, 23.35], [0.08, 6.36, 23.43], [1.93, 1.84, 24.11], [8.3, 8.17, 24.11], [5.01, 6.72, 23.98], [5.41, 3.18, 24.34], [3.32, 0.09, 24.27], [6.98, 10.07, 24.36], [2.65, 4.63, 24.57], [7.53, 5.34, 24.42], [9.24, 0.85, 24.71], [1.16, 8.88, 24.7], [8.92, 6.58, 25.38], [1.35, 3.36, 25.75], [6.91, 2.17, 25.35], [4.74, 7.57, 26.55], [0.25, 10.02, 25.61], [4.37, 1.5, 26.49], [7.35, 6.96, 27.2], [1.71, 6.35, 27.08], [8.16, 2.84, 26.97], [9.45, 9.2, 26.9], [1.33, 0.87, 26.65], [8.13, 2.78, 40.84], [9.82, 4.46, 40.84], [9.11, 6.86, 39.82], [7.15, 8.82, 39.82], [6.45, 6.15, 39.84], [4.71, 7.89, 38.85], [8.19, 4.41, 38.86], [7.29, 6.99, 37.48], [8.97, 8.68, 37.48], [9.83, 6.13, 37.49], [6.43, 9.53, 37.49], [8.22, 4.37, 36.16], [4.67, 7.93, 36.16], [6.45, 6.15, 35.22], [7.12, 8.84, 35.12], [9.14, 6.83, 35.12], [9.82, 4.46, 34.13], [8.13, 2.78, 34.12], [7.47, 5.11, 33.1], [5.42, 7.18, 33.12], [8.11, 7.82, 33.08], [6.34, 9.62, 32.04], [9.88, 6.06, 32.09], [9.0, 8.65, 30.85], [7.29, 6.98, 30.81], [8.19, 4.44, 30.72], [4.79, 7.79, 30.71], [9.94, 6.05, 29.43], [6.4, 9.57, 29.47], [8.08, 7.74, 28.53], [5.3, 7.24, 28.18], [7.24, 5.19, 28.55], [4.76, 9.52, 40.84], [6.45, 1.09, 40.84], [5.74, 3.48, 39.82], [3.78, 5.45, 39.82], [3.08, 2.78, 39.84], [1.34, 4.52, 38.85], [4.81, 1.04, 38.86], [3.91, 3.62, 37.48], [5.6, 5.31, 37.48], [6.46, 2.76, 37.49], [3.06, 6.16, 37.49], [4.85, 1.0, 36.16], [1.3, 4.56, 36.16], [3.07, 2.78, 35.22], [3.75, 5.47, 35.12], [5.77, 3.46, 35.12], [6.45, 1.09, 34.13], [4.76, 9.52, 34.12], [4.1, 1.74, 33.11], [2.07, 3.79, 33.12], [4.78, 4.46, 33.07], [3.0, 6.24, 32.12], [6.54, 2.65, 32.08], [5.63, 5.25, 30.79], [3.92, 3.63, 30.8], [4.75, 1.11, 30.69], [1.38, 4.5, 30.76], [6.5, 2.68, 29.44], [3.09, 6.22, 29.51], [4.76, 4.46, 28.4], [2.22, 3.75, 28.54], [4.13, 1.78, 28.2], [1.39, 6.15, 40.84], [3.08, 7.83, 40.84], [2.37, 0.11, 39.82], [0.41, 2.08, 39.82], [9.82, 9.52, 39.84], [8.08, 1.15, 38.85], [1.44, 7.78, 38.86], [0.54, 0.25, 37.48], [2.23, 1.94, 37.48], [3.09, 9.51, 37.49], [9.8, 2.79, 37.49], [1.48, 7.74, 36.16], [8.04, 1.18, 36.16], [9.82, 9.52, 35.22], [0.38, 2.1, 35.12], [2.4, 0.09, 35.12], [3.08, 7.84, 34.13], [1.39, 6.15, 34.12], [0.73, 8.51, 33.11], [8.8, 0.43, 33.12], [1.37, 1.05, 33.04], [9.74, 2.86, 32.07], [3.18, 9.41, 32.02], [2.24, 1.93, 30.81], [0.56, 0.26, 30.68], [1.41, 7.77, 30.77], [8.13, 1.11, 30.77], [3.1, 9.46, 29.49], [9.83, 2.8, 29.51], [1.52, 1.2, 28.3], [8.7, 0.29, 28.47], [0.5, 8.54, 28.53]], "largest_force_eV_per_A": 0.053}, "notes_on_the_results": {"warnings": ["The joined cell has rearranged, moving an atom of O in Bi₁₂GeO₂₀ by 1.6 Å, and another search could end elsewhere.", "The crystals have begun to react or mix, and the values include that. These atoms have lost at least half of their shortest bonds to their own crystal, and are bonded to the other: 2 O of Bi₁₂GeO₂₀ (from Bi to Mo) and 1 Bi of Bi₁₂GeO₂₀ (from O to Mo).", "The comparison with measurements had no search of the whole zone, and took every spin–orbit shift from r²SCAN, so it doesn't test how the edges of Bi₁₂GeO₂₀ are found here."]}, "run_times": ["structure search with the learned potential PET-MAD and D3 (228 atoms): 1,697 s on 16 vCPUs (AMD EPYC).", "r²SCAN+rVV10 potentials and edges of a bulk crystal in our DFT code (33 atoms): 10 s on 16 vCPUs (AMD EPYC).", "HSE06 band edges of a bulk crystal in our DFT code (33 atoms): 19 s on 60 vCPUs (AMD EPYC).", "r²SCAN+rVV10 relaxation of a slab in our DFT code, 8 runs (96 to 228 atoms): 87 to 2,612 s each on 16 vCPUs (AMD EPYC, Intel Xeon).", "r²SCAN+rVV10 single point of a slab in our DFT code, 3 runs (228 atoms): 463 to 539 s each on 60 vCPUs (AMD EPYC).", "r²SCAN+rVV10 single point of a slab in our DFT code, 4 runs (96 to 132 atoms): 92 to 399 s each on 16 vCPUs (AMD EPYC, Intel Xeon).", "HSE06 band edges of Bi₁₂GeO₂₀, at listed points and over the zone, in our DFT code (33 atoms): 41 s on 16 vCPUs (AMD EPYC).", "HSE06 band edges of Bi₁₂GeO₂₀ over the zone, without and with spin–orbit coupling, each started from r²SCAN, in our DFT code (33 atoms): 782 s on 16 vCPUs (Intel Xeon)."]}